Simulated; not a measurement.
{"formula": "PuMg2H7", "space_group": "P4_12_12", "property": "effective masses", "method": {"name": "r²SCAN without spin–orbit coupling or phonons, as the bare bands' conductivity masses, averaged over each edge's carriers at 300 K", "program": "The DFT code and BoltzTraP2 26.3.1"}, "notes": ["A carrier's mass is the harmonic mean over directions.", "The distance to the next band is the least at one k-point, among the states within 0.1 eV of the edge.", "A density-of-states mass is that of one band with both spins which would hold as many carriers.", "The moments are held in their order, which a real crystal may have lost at 300 K. Another order, even of nearly the same energy, can halve or double a heavy mass.", "In reality an actinide's 5f bands are much changed by spin–orbit coupling and by correlation, which are left out, so the figures for any edge that is made of them are only a rough guide.", "The remaining notes are on the crystal's structure and ground state.", "A partly filled 5f shell has several states in r²SCAN, and a calculation can end in one that is up to 0.1 eV per atom above the lowest, with another gap and another ranking of the magnetic orders.", "r²SCAN puts the filled 5f levels of plutonium too high and the empty ones too low, so the real gap may be much wider than r²SCAN's.", "With spin–orbit coupling a gap in r²SCAN is usually too narrow, so it needn't be nearer the real one than the gap without.", "r²SCAN can choose the wrong magnetic order, or give one to a crystal that really has none."], "caution": "Some of these results are doubtful; see the notes after them.", "structure": {"cell": {"a": 6.183, "c": 9.191}, "sites": [["Pu", "4a", 0.2345, 0.2345, 0], ["Mg", "8b", 0.03, 0.7402, 0.8998], ["H", "4a", 0.7475, 0.7475, 0], ["H", "8b", 0.0257, 0.9559, 0.3776], ["H", "8b", 0.0643, 0.4219, 0.8249], ["H", "8b", 0.161, 0.6896, 0.4987]], "relaxed_in": "r²SCAN", "starting_structure": "a guess, made by putting other elements into another crystal's structure, and relaxing or resizing it with learned potentials"}, "values": {"electron_mass_mₑ": 9.1, "electron_masses_by_direction_mₑ": {"in the ab plane": 24, "along c": 4.0}, "electron_density_of_states_mass_mₑ": 6.5, "effective_density_of_conduction_states_at_300_K_per_cm3": 4.1e+20, "conduction_bottom_at": "Γ", "distance_to_the_next_conduction_band_of_its_spin_eV": 0.0, "distance_to_the_conduction_bottom_of_the_other_spin_eV": 1.06, "hole_mass_mₑ": 21, "hole_masses_by_direction_mₑ": {"in the ab plane": 23, "along c": 19}, "hole_density_of_states_mass_mₑ": 8.4, "effective_density_of_valence_states_at_300_K_per_cm3": 6.1e+20, "valence_top_at": "Γ", "distance_to_the_next_valence_band_of_its_spin_eV": 0.0, "distance_to_the_valence_top_of_the_other_spin_eV": 2.17}, "ground_state": {"method": "r²SCAN", "program": "dft", "energy_above_hull_meV_per_atom": 13, "magnetic_order": "ferromagnetic"}, "notes_on_the_results": {"notes": ["Spin–orbit coupling, which is left out, takes much of r²SCAN's gap, so the real masses may be far from these, and even several times lighter.", "HSE06 puts the conduction bottom at M, so the electrons' masses may differ from these.", "HSE06 puts the valence top at M, so the holes' masses may differ from these.", "The gap of these bands, 0.29 eV, is well under HSE06's, 2.25, so their edges may be other states than the real ones, or have other shapes.", "The remaining notes are on the crystal's structure and ground state.", "The ground state's moments on plutonium are the spins alone, without the orbital moments that spin–orbit coupling brings. The real moments on plutonium, and their order, may be quite different, or they may vanish."], "on_the_method": {"known_error": "We have no test on magnets or on bands as narrow as its electrons' and holes', whose masses depend strongly on the functional, and whose real carriers often hop as small polarons."}}, "run_times": {"this_property": ["r²SCAN single point with band energies, 5 runs (40 atoms, 108 k-points, spin-polarised): from 86 s (bands at 24 k-points) to 5.5 min (bands at 320 k-points) on 16 vCPUs (Intel Xeon), summing to 17 min.", "BoltzTraP2, band interpolation and Boltzmann transport (40 atoms, 12 bands, 248 irreducible k-points): 4 s on 4 vCPUs (AMD EPYC).", "Together these used 4.5 vCPU-hours."]}}